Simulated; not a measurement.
{"formula": "SnP2", "space_group": "Pa-3", "property": "Bader charges", "method": {"name": "r²SCAN, with Bader's analysis of the density", "program": "our DFT code", "known_error": "In our tests on over 100 crystals, our DFT code's and VASP's mean charges of an element differed by 0.01 e in the median, and by about 0.3 e at most, in perchlorates, where our DFT code's match a calculation with all the electrons."}, "notes": ["A Bader charge is not an oxidation state: in a salt it's usually smaller, and in an alloy it also counts how the atoms share the space.", "Our own script averages the atoms' charges, and gives any maximum of the density on a bond between two like atoms of a non-metal or metalloid to those atoms.", "Electrons between the atoms, as in an electride, count as an atom's unless the density has a maximum there.", "The values leave out spin–orbit coupling."], "values": {"mean_charges_e": {"Sn": 1.15, "P": -0.57}, "mean_basin_volumes_Å3": {"Sn": 18.1, "P": 22.5}}, "structure": {"cell": {"a": 6.322}, "sites": [["Sn", "4a", 0, 0, 0], ["P", "8c", 0.4023, 0.4023, 0.4023]], "relaxed_in": "r²SCAN", "starting_structure": "a guess, made by putting other elements into another crystal's structure, and relaxing or resizing it with learned potentials"}, "ground_state": {"method": "r²SCAN", "program": "our DFT code", "energy_above_hull_meV_per_atom": 4, "magnetic_order": "none"}, "run_times": {"this_property": ["Our DFT code, r²SCAN single point with Bader charges (12 atoms, 432 k-points): 17 s on 4 vCPUs (AMD EPYC)."]}}